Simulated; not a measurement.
{"series": "Wet etching by water, helped by HF, with 3 further water molecules: Si–OSi(OH)₃, with OH or CH₃ on the centre", "what_changes": "the number of CH₃ groups on the centre", "about": "These values are gathered from the members' own records, and the series may have further members that aren't given here. A pair of members is compared in the methods that have both. The methods disagree on it if two put it in opposite orders, each by more than any stated margin, and it's otherwise too close to tell if one is within that margin. Signs are counted likewise. A percentage is null where the mean size is within the margin. Agreement between methods doesn't show that they're right.", "quantities": [{"quantity": "the free-energy barrier at 25 °C, in kJ/mol, as the largest rise from the separate reactants, their complex or an intermediate", "methods_and_checks": ["Each cluster is a free molecule, whose name gives the bond that breaks after a dash, or as atoms 1 and 2 of its SMILES, and one step's rate isn't a film's etch rate. The functionals' values are def2-TZVPD single points by PySCF 2.15.1, in SMD water unless another continuum is named, on B3LYP-D4's structures, which a learned potential proposed, and with B3LYP-D4's vibrations. Any CCSD(T) is Psi4 1.11's DLPNO, with MP2's correction to the basis limit and ωB97M-V's solvation. The separate reactants are the cluster alone, and the etchant with its waters, each at 1 mol/L but for water, which is pure. Every method's barrier is along the path whose top is the lowest found by ωB97M-V, though it may start from a minimum beside that path, and every method's highest free energy is on that same path, which needn't be the lowest by the other methods. These calculations missed their check against measurements. ωB97M-V's barriers are 13 kJ/mol (17%) off on average for molecules in water, and order 49 of 53 clearly different pairs rightly, but its differences are about as far off as the measured ones are large. Against films' etch rates it's 27 kJ/mol (30%) off for Si, Ge and their compounds, and 44 (54%) too low for metals' oxides. It orders only 24 of 35 clear pairs of films rightly, and wrongly makes nitride faster than silica in dilute HF, and Ge slower than Si in H₂O₂.", "Water's own path also runs in such a bath, so a barrier above water's doesn't mean that this etchant slows the step."], "members": [{"member": "Si(OH)₃–OSi(OH)₃", "note": "Associative.", "ωB97M-V": 90.3, "PBE0-D3(BJ)": 82.4, "r²SCAN-D4": 71.5, "LC-ωPBE-D3(BJ)": 87.2, "ωB97M-V in C-PCM": 98.0}, {"member": "Si(CH₃)₃–OSi(OH)₃", "note": "Direct.", "ωB97M-V": 103.8, "PBE0-D3(BJ)": 109.4, "r²SCAN-D4": 103.3, "LC-ωPBE-D3(BJ)": 108.1, "ωB97M-V in C-PCM": 117.8}], "agreement": {"margin": 4.0, "all methods": {"on_each_member's_sign": {"agree": 2, "disagree": 0}, "on_each_pair's_order": {"agree": 1, "disagree": 0}}, "PBE0-D3(BJ) against ωB97M-V": {"on_each_member's_sign": {"agree": 2, "disagree": 0}, "on_each_pair's_order": {"agree": 1, "disagree": 0}, "mean_difference": -1.15, "mean_absolute_difference_as_percent_of_the_mean_size": 7.0, "mean_absolute_difference_in_changes_between_members_as_percent_of_their_mean_size": 100.0}, "r²SCAN-D4 against ωB97M-V": {"on_each_member's_sign": {"agree": 2, "disagree": 0}, "on_each_pair's_order": {"agree": 1, "disagree": 0}, "mean_difference": -9.65, "mean_absolute_difference_as_percent_of_the_mean_size": 9.9, "mean_absolute_difference_in_changes_between_members_as_percent_of_their_mean_size": 135.6}, "LC-ωPBE-D3(BJ) against ωB97M-V": {"on_each_member's_sign": {"agree": 2, "disagree": 0}, "on_each_pair's_order": {"agree": 1, "disagree": 0}, "mean_difference": 0.6, "mean_absolute_difference_as_percent_of_the_mean_size": 3.8, "mean_absolute_difference_in_changes_between_members_as_percent_of_their_mean_size": 54.8}, "ωB97M-V in C-PCM against ωB97M-V": {"on_each_member's_sign": {"agree": 2, "disagree": 0}, "on_each_pair's_order": {"agree": 1, "disagree": 0}, "mean_difference": 10.9, "mean_absolute_difference_as_percent_of_the_mean_size": 11.2, "mean_absolute_difference_in_changes_between_members_as_percent_of_their_mean_size": 46.7}}}, {"quantity": "the path's highest free energy above the separate reactants at 25 °C, in kJ/mol", "methods_and_checks": ["Each cluster is a free molecule, whose name gives the bond that breaks after a dash, or as atoms 1 and 2 of its SMILES, and one step's rate isn't a film's etch rate. The functionals' values are def2-TZVPD single points by PySCF 2.15.1, in SMD water unless another continuum is named, on B3LYP-D4's structures, which a learned potential proposed, and with B3LYP-D4's vibrations. Any CCSD(T) is Psi4 1.11's DLPNO, with MP2's correction to the basis limit and ωB97M-V's solvation. The separate reactants are the cluster alone, and the etchant with its waters, each at 1 mol/L but for water, which is pure. Every method's barrier is along the path whose top is the lowest found by ωB97M-V, though it may start from a minimum beside that path, and every method's highest free energy is on that same path, which needn't be the lowest by the other methods. These calculations missed their check against measurements. ωB97M-V's barriers are 13 kJ/mol (17%) off on average for molecules in water, and order 49 of 53 clearly different pairs rightly, but its differences are about as far off as the measured ones are large. Against films' etch rates it's 27 kJ/mol (30%) off for Si, Ge and their compounds, and 44 (54%) too low for metals' oxides. It orders only 24 of 35 clear pairs of films rightly, and wrongly makes nitride faster than silica in dilute HF, and Ge slower than Si in H₂O₂.", "Water's own path also runs in such a bath, so a barrier above water's doesn't mean that this etchant slows the step."], "members": [{"member": "Si(OH)₃–OSi(OH)₃", "ωB97M-V": 90.3, "PBE0-D3(BJ)": 82.4, "r²SCAN-D4": 70.2, "LC-ωPBE-D3(BJ)": 87.2, "ωB97M-V in C-PCM": 98.0}, {"member": "Si(CH₃)₃–OSi(OH)₃", "ωB97M-V": 103.8, "PBE0-D3(BJ)": 109.4, "r²SCAN-D4": 103.3, "LC-ωPBE-D3(BJ)": 108.1, "ωB97M-V in C-PCM": 117.8}], "agreement": {"margin": 4.0, "all methods": {"on_each_member's_sign": {"agree": 2, "disagree": 0}, "on_each_pair's_order": {"agree": 1, "disagree": 0}}, "PBE0-D3(BJ) against ωB97M-V": {"on_each_member's_sign": {"agree": 2, "disagree": 0}, "on_each_pair's_order": {"agree": 1, "disagree": 0}, "mean_difference": -1.15, "mean_absolute_difference_as_percent_of_the_mean_size": 7.0, "mean_absolute_difference_in_changes_between_members_as_percent_of_their_mean_size": 100.0}, "r²SCAN-D4 against ωB97M-V": {"on_each_member's_sign": {"agree": 2, "disagree": 0}, "on_each_pair's_order": {"agree": 1, "disagree": 0}, "mean_difference": -10.3, "mean_absolute_difference_as_percent_of_the_mean_size": 10.6, "mean_absolute_difference_in_changes_between_members_as_percent_of_their_mean_size": 145.2}, "LC-ωPBE-D3(BJ) against ωB97M-V": {"on_each_member's_sign": {"agree": 2, "disagree": 0}, "on_each_pair's_order": {"agree": 1, "disagree": 0}, "mean_difference": 0.6, "mean_absolute_difference_as_percent_of_the_mean_size": 3.8, "mean_absolute_difference_in_changes_between_members_as_percent_of_their_mean_size": 54.8}, "ωB97M-V in C-PCM against ωB97M-V": {"on_each_member's_sign": {"agree": 2, "disagree": 0}, "on_each_pair's_order": {"agree": 1, "disagree": 0}, "mean_difference": 10.9, "mean_absolute_difference_as_percent_of_the_mean_size": 11.2, "mean_absolute_difference_in_changes_between_members_as_percent_of_their_mean_size": 46.7}}}]}